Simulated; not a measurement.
{"material": "Cmc2₁ Mg₂PN₃(100) on P6₃mc BeO(0001)A", "family": "junctions of semiconductors and insulators", "design": {"substrate": "BeO", "film": "Mg2PN3", "fit": 1}, "method": "One abrupt interface between two stoichiometric slabs in vacuum, at 0 K, with the film strained to the substrate. Indices are on the axes of each space group's standard setting. Each crystal was relaxed beforehand in r²SCAN+rVV10 in VASP. The learned potential PET-MAD ranked its faces and endings, and with D3 chose the arrangement, and but for magnetic metals and some other magnets set the film's thinning and inner displacements and each slab's far face, which DFT holds as they are. r²SCAN+rVV10 in our DFT code (PAW, 480 eV, dipole correction) relaxed up to 6 Å on each side of the interface, and the same atoms of each slab alone, for up to three pairs of endings. The values are those of the pair with the highest work of separation less the cost of its two cuts, which is the potential's less what the bare slabs gain in DFT. Band edges are those of the unstrained bulk crystals in HSE06, plus any spin–orbit shift from r²SCAN in VASP, lined up by the atoms' potentials in each slab's middle, and followed to the interface along any field there.", "check_against_measurements": {"summary": "The valence offsets were compared with published measurements on 103 pairs, whatever face was measured, and the conduction offsets on 40, many of them derived from measured gaps. They were 0.91 and 0.93 eV off (root mean square). Half of the valence offsets were within 0.38 eV, but 19 missed by over 1 eV, and the worst by 3.9 eV. Sorted afterwards, those with a face that is said to be made neutral by a partly filled plane, or with a warning of a field, did no better than predicting no change, and those with a gap of over 6 eV were about 1.2 eV off. The work and the dipole are unchecked. About a fifth of the library was added after this comparison: most of its magnets, ordered alloys and semimetals, every crystal of over 24 atoms, and those with Pr, Nd or a noble gas.", "properties": {"valence offset": {"bar": "missed, with a mean error in a change of 0.92 eV, against a bar of 0.35 and 1.76 for predicting no change", "least_change_taken_as_resolved": "0.95 eV"}, "conduction offset": {"bar": "missed, with a mean error in a change of 0.70 eV, against a bar of 0.35 and 1.42 for predicting no change", "least_change_taken_as_resolved": "0.95 eV"}}}, "warnings": ["Nothing tests how far the two crystals would react in time, or whether this interface could be grown. Other faces, endings or oxygen contents can give very different values."], "caution": "Some of these results are doubtful; see the notes after them.", "substrate": {"formula": "BeO", "space_group": "P6_3mc", "lattice_lengths_A": [2.689, 2.689, 4.366], "face": "(0001)A", "cells_in_the_ending": 4, "outer_planes_before_relaxing": "Be₃, O₄ at 0.5 Å, Be₄ at 2.2 Å, O₄ at 2.7 Å", "on_the_relaxed_bare_face": "each element's outermost atom lies at a depth of 0.0 Å for Be and 0.2 Å for O", "hse06_gap_eV": 9.59, "r2scan_rvv10_gap_without_spin_orbit_coupling_eV": 8.51, "spin_orbit_coupling_included": false, "bare_ionisation_energy_eV": 7.41, "bare_electron_affinity_eV": -2.19}, "film": {"formula": "Mg2PN3", "space_group": "Cmc2_1", "lattice_lengths_A": [9.699, 5.637, 4.687], "face": "(100)", "cells_in_the_ending": 1, "outer_planes_before_relaxing": "Mg₂N₂, P₂N₂ at 1.6 Å, Mg₂N₂ at 3.1 Å", "on_the_relaxed_bare_face": "each element's outermost atom lies at a depth of 0.0 Å for Mg, 0.1 Å for N and 1.5 Å for P", "note": "The lattice lengths are the unstrained crystal's, and the bare levels the strained film's.", "hse06_gap_eV": 5.15, "r2scan_rvv10_gap_without_spin_orbit_coupling_eV": 4.32, "spin_orbit_coupling_included": false, "bare_ionisation_energy_eV": 4.09, "bare_electron_affinity_eV": -1.06}, "fit": "2 cells of Mg₂PN₃(100) on 8 of BeO(0001)A, with [010] along [11-20], in 50.1 Å² and 240 atoms; the film is strained by −0.6% and −4.6% in the plane and +2.2% along its normal", "values": {"valence_offset_eV": 3.25, "conduction_offset_eV": -1.19, "work_of_separation_J_per_m2": 1.67, "shortest_distance_across_A": 1.63, "interface_dipole_eV": -0.07, "alignment": "straddling (type I), with the lower conduction edge in Mg₂PN₃ and the higher valence edge in Mg₂PN₃"}, "standard_errors": {"valence_offset_eV": 0.22, "conduction_offset_eV": 0.22, "interface_dipole_eV": 0.22}, "definitions": {"valence_offset_eV": "The film's valence edge less the substrate's.", "conduction_offset_eV": "The film's conduction edge less the substrate's.", "work_of_separation_J_per_m2": "The energy to part the interface into two relaxed slabs, with the film still strained.", "shortest_distance_across_A": "The shortest distance between an atom of the substrate and one of the film.", "interface_dipole_eV": "How far joining raises the film's levels against the substrate's, from where a common vacuum level puts them.", "standard_errors": "Rough allowances for tied endings, a field in a slab, charge in r²SCAN's bands or a semimetal's gap on the k-mesh. They aren't statistical, and leave out the method's own error."}, "search": ["the learned potential PET-MAD, with D3's dispersion, relaxed 32 placings of 2 pairs of endings, and has a work of separation of 2.00 J/m² for this one", "BeO(0001)A is made neutral by a partly filled outer plane, and ends, before relaxing and in 4 cells of its face, in Be₃, O₄ at 0.5 Å, Be₄ at 2.2 Å, O₄ at 2.7 Å", "Mg₂PN₃ ends, before relaxing and in one cell of its face, in Mg₂N₂, P₂N₂ at 1.6 Å, Mg₂N₂ at 3.1 Å"], "other_endings": ["in the same DFT with BeO ending in O, Be₄ at 1.7 Å, O₄ at 2.2 Å, which ranks 1.09 J/m² behind: valence offset +5.27 eV, conduction offset +0.83 eV, dipole −0.32 eV and work of separation 1.07 J/m², with a bare ionisation energy of 9.69 eV for BeO and Mg–O nearest across (its joined cell's furthest atom, of O, moved 1.66 Å; less sure, for a field in a slab, states deep in a bare slab's gap, a rearranged joined cell and a rearranged bare slab)"], "bonding": "shortest distance across 1.63 Å (N–Be, the film's atom first); contacts within 1.17 times their covalent radii and 0.7 Å of both atoms' shortest: N–Be 8.0 per nm² at 1.63–1.81 Å, Mg–O 8.0 per nm² at 1.94–2.13 Å, Mg–Be 4.0 per nm² at 2.49–2.50 Å", "structure": {"cell_A": [[5.377, 0.0, 0.0], [0.0, 9.314, 0.0], [0.0, 0.0, 51.2]], "symbols": "Be O O O O Be Be Be Be O O O O Be Be Be Be O O O O Be Be Be Be O O O O Be Be Be Be O O O O Be Be Be Be O O O O Be Be Be Be O O O O Be Be Be Be O O O O Be Be Be Be O O O O Be Be Be Be O O O O Be Be Be Be O O O O Be Be Be Be O O O O Be Be Be Be O O O O Be Be Be Be O O O O Be Be Be Be O O O O Be Be Be Be O O O O Be Be Be Be O O O O Be Be Be Be O O O O Be Be Be Mg Mg N N P P N N N N Mg Mg Mg Mg N N P P N N N N Mg Mg Mg Mg N N P P N N N N Mg Mg Mg Mg N N P P N N N N Mg Mg Mg Mg N N P P N N N N Mg Mg Mg Mg N N P P N N N N Mg Mg Mg Mg N N P P N N N N Mg Mg Mg Mg N N P P N N N N Mg Mg", "substrate_atoms": 144, "positions_from_the_learned_potential_A": [[4.03, 2.33, 6.58], [4.03, 0.87, 7.14], [2.77, 3.06, 7.14], [1.34, 0.78, 7.3], [5.3, 3.06, 7.14], [1.34, 3.88, 7.53], [2.6, 1.5, 7.8], [4.03, 3.99, 7.8], [0.09, 1.5, 7.8], [1.34, 3.88, 9.28], [2.69, 1.55, 9.41], [4.03, 3.88, 9.41], [5.38, 1.55, 9.41], [4.03, 0.77, 9.91], [2.68, 3.11, 9.91], [1.34, 0.78, 9.94], [0.01, 3.11, 9.91], [4.03, 0.78, 11.56], [2.69, 3.1, 11.56], [1.34, 0.78, 11.56], [-0.0, 3.1, 11.56], [1.34, 3.88, 12.09], [2.69, 1.55, 12.09], [4.03, 3.88, 12.09], [-0.0, 1.55, 12.09], [1.34, 3.88, 13.74], [2.69, 1.55, 13.74], [4.03, 3.88, 13.74], [-0.0, 1.55, 13.74], [4.03, 0.78, 14.27], [2.69, 3.1, 14.27], [1.34, 0.78, 14.27], [-0.0, 3.1, 14.27], [4.03, 0.78, 15.92], [2.69, 3.1, 15.92], [1.34, 0.78, 15.92], [-0.0, 3.1, 15.92], [1.34, 3.88, 16.46], [2.69, 1.55, 16.46], [4.03, 3.88, 16.46], [-0.0, 1.55, 16.46], [1.34, 3.88, 18.11], [2.69, 1.55, 18.11], [4.03, 3.88, 18.11], [-0.0, 1.55, 18.11], [4.03, 0.78, 18.64], [2.69, 3.1, 18.64], [1.34, 0.78, 18.64], [-0.0, 3.1, 18.64], [4.03, 0.78, 20.29], [2.69, 3.1, 20.29], [1.34, 0.78, 20.29], [-0.0, 3.1, 20.29], [1.34, 3.88, 20.82], [2.69, 1.55, 20.82], [4.03, 3.88, 20.82], [-0.0, 1.55, 20.82], [1.29, 3.88, 22.47], [2.68, 1.54, 22.54], [4.03, 3.88, 22.45], [0.0, 1.56, 22.48], [4.13, 0.72, 23.02], [2.65, 3.2, 22.96], [1.27, 0.73, 22.97], [5.33, 3.09, 23.1], [4.02, 0.85, 24.62], [2.64, 3.08, 24.54], [1.38, 0.8, 24.65], [5.2, 3.1, 24.74], [2.7, 1.57, 24.3], [3.83, 3.9, 25.25], [5.33, 1.55, 25.21], [1.35, 6.99, 6.58], [1.34, 5.53, 7.14], [0.08, 7.72, 7.14], [4.03, 5.44, 7.3], [2.61, 7.72, 7.14], [4.03, 8.54, 7.53], [5.28, 6.16, 7.8], [1.34, 8.65, 7.8], [2.78, 6.16, 7.8], [4.03, 8.54, 9.28], [5.38, 6.21, 9.41], [1.34, 8.54, 9.41], [2.69, 6.21, 9.41], [1.34, 5.43, 9.91], [5.37, 7.77, 9.91], [4.03, 5.43, 9.94], [2.7, 7.77, 9.91], [1.34, 5.43, 11.56], [-0.0, 7.76, 11.56], [4.03, 5.43, 11.56], [2.69, 7.76, 11.56], [4.03, 8.54, 12.09], [-0.0, 6.21, 12.09], [1.34, 8.54, 12.09], [2.69, 6.21, 12.09], [4.03, 8.54, 13.74], [-0.0, 6.21, 13.74], [1.34, 8.54, 13.74], [2.69, 6.21, 13.74], [1.34, 5.43, 14.27], [-0.0, 7.76, 14.27], [4.03, 5.43, 14.27], [2.69, 7.76, 14.27], [1.34, 5.43, 15.92], [-0.0, 7.76, 15.92], [4.03, 5.43, 15.92], [2.69, 7.76, 15.92], [4.03, 8.54, 16.46], [-0.0, 6.21, 16.46], [1.34, 8.54, 16.46], [2.69, 6.21, 16.46], [4.03, 8.54, 18.11], [-0.0, 6.21, 18.11], [1.34, 8.54, 18.11], [2.69, 6.21, 18.11], [1.34, 5.43, 18.64], [-0.0, 7.76, 18.64], [4.03, 5.43, 18.64], [2.69, 7.76, 18.64], [1.34, 5.43, 20.29], [-0.0, 7.76, 20.29], [4.03, 5.43, 20.29], [2.69, 7.76, 20.29], [4.03, 8.54, 20.82], [-0.0, 6.21, 20.82], [1.34, 8.54, 20.82], [2.69, 6.21, 20.82], [4.09, 8.54, 22.46], [5.37, 6.23, 22.49], [1.36, 8.54, 22.45], [2.68, 6.17, 22.53], [1.23, 5.38, 23.0], [0.05, 7.8, 23.14], [4.11, 5.38, 22.97], [2.74, 7.86, 22.95], [1.33, 5.51, 24.65], [0.25, 7.84, 24.77], [4.0, 5.43, 24.62], [2.8, 7.68, 24.49], [0.05, 6.33, 25.25], [1.76, 8.55, 25.23], [2.67, 6.21, 24.25], [0.35, 1.82, 44.62], [2.19, 4.15, 44.62], [0.21, 3.9, 44.49], [2.33, 1.58, 44.49], [3.06, 1.9, 43.08], [4.86, 8.89, 43.08], [3.34, 3.56, 43.06], [4.59, 1.23, 43.06], [2.34, 1.55, 41.67], [0.21, 3.88, 41.68], [2.21, 4.11, 41.42], [0.34, 1.78, 41.43], [3.03, 1.79, 39.74], [4.89, 4.11, 39.75], [2.89, 3.87, 39.49], [5.02, 1.56, 39.5], [0.38, 1.9, 38.11], [2.15, 8.88, 38.11], [0.63, 3.56, 38.11], [1.9, 1.23, 38.11], [5.03, 1.56, 36.72], [2.89, 3.87, 36.72], [4.89, 4.11, 36.47], [3.03, 1.79, 36.48], [0.34, 1.79, 34.78], [2.2, 4.11, 34.79], [0.21, 3.87, 34.54], [2.34, 1.56, 34.54], [3.07, 1.9, 33.15], [4.84, 8.88, 33.15], [3.32, 3.56, 33.15], [4.59, 1.23, 33.15], [2.34, 1.56, 31.76], [0.21, 3.87, 31.76], [2.2, 4.13, 31.52], [0.34, 1.81, 31.52], [3.04, 1.82, 29.86], [4.93, 4.04, 29.69], [2.88, 3.88, 29.63], [5.05, 1.65, 29.58], [0.44, 1.89, 28.16], [2.1, 8.85, 28.25], [0.72, 3.53, 28.0], [1.95, 1.21, 28.28], [5.11, 1.31, 26.86], [3.05, 3.86, 26.86], [1.23, 3.9, 25.77], [3.17, 1.69, 26.7], [0.35, 6.48, 44.62], [2.19, 8.81, 44.62], [0.21, 8.56, 44.49], [2.33, 6.23, 44.49], [3.06, 6.56, 43.08], [4.86, 4.23, 43.08], [3.34, 8.22, 43.06], [4.59, 5.89, 43.06], [2.34, 6.21, 41.67], [0.21, 8.54, 41.68], [2.21, 8.77, 41.42], [0.34, 6.44, 41.43], [3.03, 6.44, 39.74], [4.89, 8.77, 39.75], [2.89, 8.53, 39.49], [5.02, 6.22, 39.5], [0.38, 6.56, 38.11], [2.15, 4.23, 38.11], [0.63, 8.22, 38.11], [1.9, 5.88, 38.11], [5.03, 6.22, 36.72], [2.89, 8.53, 36.72], [4.89, 8.77, 36.47], [3.03, 6.45, 36.48], [0.34, 6.44, 34.78], [2.2, 8.77, 34.79], [0.21, 8.53, 34.54], [2.34, 6.22, 34.54], [3.07, 6.56, 33.15], [4.84, 4.23, 33.15], [3.32, 8.22, 33.15], [4.59, 5.88, 33.15], [2.34, 6.22, 31.76], [0.21, 8.53, 31.76], [2.2, 8.75, 31.5], [0.33, 6.41, 31.49], [3.06, 6.4, 29.82], [4.87, 8.85, 29.84], [2.92, 8.5, 29.6], [5.05, 6.11, 29.59], [0.4, 6.54, 28.22], [2.23, 4.2, 28.2], [0.59, 8.21, 28.31], [1.93, 5.86, 28.18], [5.04, 6.3, 26.85], [2.69, 8.51, 26.8], [4.73, 8.6, 26.41], [3.08, 6.38, 26.6]], "relaxed_positions_A": [[4.03, 2.33, 6.58], [4.03, 0.87, 7.14], [2.77, 3.06, 7.14], [1.34, 0.78, 7.3], [5.3, 3.06, 7.14], [1.34, 3.88, 7.53], [2.6, 1.5, 7.8], [4.03, 3.99, 7.8], [0.09, 1.5, 7.8], [1.34, 3.88, 9.28], [2.69, 1.55, 9.41], [4.03, 3.88, 9.41], [5.38, 1.55, 9.41], [4.03, 0.77, 9.91], [2.68, 3.11, 9.91], [1.34, 0.78, 9.94], [0.01, 3.11, 9.91], [4.03, 0.78, 11.56], [2.69, 3.1, 11.56], [1.34, 0.78, 11.56], [0.0, 3.1, 11.56], [1.34, 3.88, 12.09], [2.69, 1.55, 12.09], [4.03, 3.88, 12.09], [0.0, 1.55, 12.09], [1.34, 3.88, 13.74], [2.69, 1.55, 13.74], [4.03, 3.88, 13.74], [0.0, 1.55, 13.74], [4.03, 0.78, 14.27], [2.69, 3.1, 14.27], [1.34, 0.78, 14.27], [0.0, 3.1, 14.27], [4.03, 0.78, 15.92], [2.69, 3.1, 15.92], [1.34, 0.78, 15.92], [0.0, 3.1, 15.92], [1.34, 3.88, 16.46], [2.69, 1.55, 16.46], [4.03, 3.88, 16.46], [0.0, 1.55, 16.46], [1.34, 3.88, 18.11], [2.69, 1.55, 18.11], [4.03, 3.88, 18.11], [0.0, 1.55, 18.11], [4.03, 0.78, 18.64], [2.69, 3.1, 18.64], [1.34, 0.78, 18.64], [0.0, 3.1, 18.64], [4.03, 0.78, 20.29], [2.69, 3.1, 20.29], [1.34, 0.78, 20.29], [0.0, 3.1, 20.29], [1.34, 3.88, 20.82], [2.69, 1.55, 20.82], [4.03, 3.88, 20.82], [0.0, 1.55, 20.82], [1.29, 3.88, 22.46], [2.68, 1.55, 22.52], [4.03, 3.88, 22.45], [0.0, 1.57, 22.47], [4.12, 0.73, 23.03], [2.65, 3.19, 22.98], [1.28, 0.73, 22.99], [5.33, 3.1, 23.12], [4.02, 0.85, 24.61], [2.62, 3.08, 24.56], [1.38, 0.79, 24.65], [5.2, 3.11, 24.75], [2.69, 1.56, 24.39], [3.81, 3.91, 25.26], [5.33, 1.54, 25.24], [1.35, 6.99, 6.58], [1.34, 5.53, 7.14], [0.08, 7.72, 7.14], [4.03, 5.44, 7.3], [2.61, 7.72, 7.14], [4.03, 8.54, 7.53], [5.28, 6.16, 7.8], [1.34, 8.65, 7.8], [2.78, 6.16, 7.8], [4.03, 8.54, 9.28], [5.38, 6.21, 9.41], [1.34, 8.54, 9.41], [2.69, 6.21, 9.41], [1.34, 5.43, 9.91], [5.37, 7.77, 9.91], [4.03, 5.43, 9.94], [2.7, 7.77, 9.91], [1.34, 5.43, 11.56], [0.0, 7.76, 11.56], [4.03, 5.43, 11.56], [2.69, 7.76, 11.56], [4.03, 8.54, 12.09], [0.0, 6.21, 12.09], [1.34, 8.54, 12.09], [2.69, 6.21, 12.09], [4.03, 8.54, 13.74], [0.0, 6.21, 13.74], [1.34, 8.54, 13.74], [2.69, 6.21, 13.74], [1.34, 5.43, 14.27], [0.0, 7.76, 14.27], [4.03, 5.43, 14.27], [2.69, 7.76, 14.27], [1.34, 5.43, 15.92], [0.0, 7.76, 15.92], [4.03, 5.43, 15.92], [2.69, 7.76, 15.92], [4.03, 8.54, 16.46], [0.0, 6.21, 16.46], [1.34, 8.54, 16.46], [2.69, 6.21, 16.46], [4.03, 8.54, 18.11], [0.0, 6.21, 18.11], [1.34, 8.54, 18.11], [2.69, 6.21, 18.11], [1.34, 5.43, 18.64], [0.0, 7.76, 18.64], [4.03, 5.43, 18.64], [2.69, 7.76, 18.64], [1.34, 5.43, 20.29], [0.0, 7.76, 20.29], [4.03, 5.43, 20.29], [2.69, 7.76, 20.29], [4.03, 8.54, 20.82], [0.0, 6.21, 20.82], [1.34, 8.54, 20.82], [2.69, 6.21, 20.82], [4.09, 8.55, 22.43], [5.37, 6.23, 22.47], [1.35, 8.55, 22.43], [2.68, 6.17, 22.49], [1.25, 5.39, 23.0], [0.05, 7.8, 23.16], [4.1, 5.4, 22.98], [2.74, 7.86, 22.93], [1.34, 5.51, 24.62], [0.24, 7.83, 24.78], [4.0, 5.44, 24.62], [2.8, 7.72, 24.45], [0.08, 6.33, 25.26], [1.79, 8.52, 25.27], [2.67, 6.24, 24.33], [0.36, 1.76, 44.69], [2.21, 4.09, 44.68], [0.22, 3.84, 44.55], [2.35, 1.51, 44.55], [3.07, 1.83, 43.15], [4.87, 8.82, 43.15], [3.35, 3.49, 43.12], [4.6, 1.17, 43.12], [2.35, 1.49, 41.74], [0.22, 3.82, 41.74], [2.23, 4.05, 41.49], [0.35, 1.72, 41.49], [3.04, 1.72, 39.8], [4.91, 4.05, 39.81], [2.91, 3.8, 39.56], [5.04, 1.49, 39.56], [0.4, 1.83, 38.17], [2.17, 8.82, 38.17], [0.64, 3.5, 38.17], [1.92, 1.16, 38.17], [5.04, 1.49, 36.78], [2.91, 3.81, 36.79], [4.91, 4.04, 36.53], [3.04, 1.72, 36.54], [0.35, 1.72, 34.85], [2.22, 4.05, 34.85], [0.22, 3.8, 34.6], [2.35, 1.49, 34.61], [3.09, 1.83, 33.22], [4.85, 8.82, 33.21], [3.33, 3.5, 33.22], [4.6, 1.16, 33.21], [2.35, 1.49, 31.82], [0.22, 3.81, 31.83], [2.22, 4.05, 31.59], [0.36, 1.75, 31.59], [3.05, 1.7, 29.92], [4.94, 3.97, 29.78], [2.9, 3.76, 29.68], [5.09, 1.58, 29.62], [0.47, 1.84, 28.2], [2.11, 8.79, 28.26], [0.73, 3.48, 28.05], [1.98, 1.15, 28.26], [5.11, 1.3, 26.89], [3.03, 3.93, 26.88], [1.17, 3.95, 25.85], [3.22, 1.82, 26.82], [0.36, 6.42, 44.69], [2.21, 8.75, 44.68], [0.22, 8.5, 44.55], [2.35, 6.17, 44.55], [3.07, 6.49, 43.15], [4.87, 4.16, 43.15], [3.35, 8.15, 43.12], [4.6, 5.82, 43.12], [2.35, 6.14, 41.74], [0.22, 8.47, 41.74], [2.23, 8.7, 41.49], [0.35, 6.38, 41.49], [3.04, 6.38, 39.8], [4.91, 8.7, 39.81], [2.91, 8.46, 39.56], [5.04, 6.15, 39.56], [0.4, 6.49, 38.17], [2.17, 4.16, 38.17], [0.64, 8.15, 38.17], [1.92, 5.82, 38.17], [5.04, 6.15, 36.78], [2.91, 8.46, 36.79], [4.91, 8.7, 36.53], [3.04, 6.38, 36.54], [0.35, 6.38, 34.85], [2.22, 8.7, 34.85], [0.22, 8.46, 34.6], [2.35, 6.15, 34.61], [3.09, 6.49, 33.22], [4.85, 4.16, 33.21], [3.33, 8.15, 33.22], [4.6, 5.82, 33.21], [2.35, 6.15, 31.82], [0.22, 8.46, 31.83], [2.21, 8.7, 31.58], [0.34, 6.34, 31.56], [3.08, 6.4, 29.93], [4.9, 8.78, 29.91], [2.92, 8.48, 29.64], [5.04, 6.06, 29.63], [0.43, 6.49, 28.28], [2.23, 4.17, 28.29], [0.6, 8.16, 28.35], [1.95, 5.82, 28.33], [5.15, 6.21, 26.86], [2.7, 8.37, 26.82], [4.72, 8.58, 26.44], [3.17, 6.23, 26.78]], "largest_force_eV_per_A": 0.075}, "notes_on_the_results": {"warnings": ["The slab of BeO carries a field, by which its levels are put 1.46 eV higher at the interface than in its middle. The values are less sure for that.", "Alone, the slab of BeO has states deep in its gap, as a face that isn't fully reconstructed does. Its bare levels, the dipole and the work may therefore be far from a real surface's, and so may the line-up where the crystals hardly bond.", "The joined cell has rearranged, moving an atom of Mg in Mg₂PN₃ by 1.8 Å, and another search could end elsewhere."]}, "run_times": ["structure search with the learned potential PET-MAD and D3 (240 atoms): 1,035 s on 16 vCPUs (AMD EPYC).", "r²SCAN+rVV10 potentials and edges of a bulk crystal in our DFT code, 2 runs (4 to 12 atoms): 3 to 14 s each on 16 vCPUs (AMD EPYC, Intel Xeon).", "HSE06 band edges of a bulk crystal in our DFT code, 2 runs (4 to 12 atoms): 4 to 14 s each on 16 vCPUs (AMD EPYC).", "r²SCAN+rVV10 relaxation of a slab in our DFT code (240 atoms): 1,136 s on 16 vCPUs (AMD EPYC).", "r²SCAN+rVV10 single point of a slab in our DFT code, 5 runs (96 to 240 atoms): 25 to 129 s each on 16 vCPUs (AMD EPYC, Intel Xeon).", "r²SCAN+rVV10 relaxation of a slab in our DFT code, 4 runs (96 to 240 atoms): 103 to 701 s each on 16 vCPUs (AMD EPYC, Intel Xeon)."]}